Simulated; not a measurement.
{"reaction": "HfH3F + H2 → HfH4 + HF", "what": "Hydrogenolysis in the gas: one H of H2 takes the place of F on Hf, and that leaves with the other.", "about": "One reaction of two uncharged molecules in the gas. The first is a precursor for atomic layer or chemical vapour deposition, a fragment of one or the product of its earlier exchanges, and the other a co-reactant, etchant, by-product or radical that it may meet. Such reactions run where doses overlap, and are only analogues of those on a surface. The reaction was listed by rule, so the same pair may react faster in another way, and its molecules may never have been made. Each is taken as a monomer, though some, such as BH3 and many of Al's, dimerise. Formulas show which atoms are joined, and no multiple bonds.", "method": {"program": "PySCF 2.15.1, in Gaussian basis sets with density fitting. Elements beyond Kr have scalar-relativistic core potentials, and lighter ones no relativity.", "search": "The learned potential OrbMol-v2 searched each molecule's shapes, conformers and spins. It sought the path from random guesses with the bonds half made, and by drawing the free molecules together, and followed each saddle down on both sides. Isomers of one complex are taken to interconvert freely.", "structures": "The lowest few forms of each molecule and the lowest path's saddles were relaxed in ωB97X-D3(BJ), in def2-TZVP with def2-SVP on C and H. So were that path's intermediates, and the reactants' complex and the deepest one where the potential binds them by over 34 kJ/mol, in one whole spin. That functional also gave the harmonic vibrations (by finite differences), the dipoles, the Mayer bond orders and the Hirshfeld charges, whose free atoms are spherical, spin-restricted Hartree–Fock ones.", "energies": "Single points on those structures in def2-TZVPD, with no counterpoise correction. ωB97M-V is the main method, and each molecule has the spin that is lowest in it. Open shells are unrestricted, and so is a singlet saddle, pair's complex or molecule with a partly filled d shell, where ωB97X-D3(BJ) finds that lower. Those states were tested for stability only in that functional, from which the others start. The d⁰ molecules of Cr, Ru and Os were tested too, unless a doubt says otherwise, but are taken as open shells only where all four functionals prefer that by 8 kJ/mol or more, since exact exchange favours it. Other singlet molecules are restricted and untested. r²SCAN has no exact exchange, and usually puts barriers too low. Spin–orbit coupling is left out, but for the levels of free O, OH and halogen atoms, which are from separate first-order PBE0 runs in our DFT code.", "CCSD(T)": "On restricted Hartree–Fock orbitals with a frozen core, in def2-TZVPP, plus MP2's change on going to def2-QZVPP. It isn't extrapolated to a complete basis. Transition metals' outer s and p shells, and the d shells of Ga to Br and In to I, are correlated in these valence bases with no counterpoise correction, which overbinds their saddles and complexes (by up to 26 kJ/mol, or 39%, in a few tests in MP2).", "thermal_terms": "Ideal gases at 1 bar, of rigid rotors with unscaled harmonic vibrations, each in one conformer. The entropy of modes under about 100 cm⁻¹ is damped by Grimme's formula. All the methods share these terms.", "rates": "Transition-state theory from the free reactants over each saddle, with Eckart's tunnelling. That is in series with their meeting, as hard spheres 5 Å across, and with the products' parting, by detailed balance with such a meeting (or for a single product, with its falling apart at kT/h). They're forward rates, in the limit of high pressure, with any complex in a steady state. An error of 10 kJ/mol changes one eightfold at 300 °C. The shared entropies' error can be tenfold too, and isn't in the spread."}, "known_errors": ["Against measurements on small molecules, ωB97M-V missed three of our five marks. Its reaction enthalpies are off by 7 kJ/mol on average (8%) in 27 cases with no transition metal, which passed, and by 20 (24%) in 14 with one, which missed. Its 16 rates of abstraction are off threefold on average, which passed. Its 12 other rates are off twentyfold, and their changes between like cases by 106%, which missed. The worst are its only two of transition metals: Ti(NMe2)4 with NH3 is ten million times too slow, for no known reason, and Fe(CO)4 with H2, which changes spin, 20,000 times too fast. Its 20 activation energies are off by 7 kJ/mol (42%), which missed. In that order CCSD(T), which lacks that Ti case, is off by 6%, 16%, elevenfold, eightfold and 21%. Four more cases have no calculated rate. Nearly all the rates are of silanes and germanes, and none is of Mo, W, Ru, Rh or Ir, nor of an exchange between centres, a silylation, an addition to an oxo or a transfer of O.", "In 47 random cases with a rate, most of them small, a separate search from other random starts gave one over ten times higher in 1 (2%), by 300,000 times, and over ten times lower in 2.", "DFT refines only the potential's lowest saddle for a stage, unless that fails. "], "molecules": {"HfH3F": {"spin": "singlet", "reacting_bonds": ["Hf–F 1.89 Å, order 1.04"], "charges_e": ["Hf +0.81"], "dipole_D": 0.53, "symmetry_number": 3}, "H2": {"spin": "singlet", "reacting_bonds": ["H–H 0.76 Å, order 1.00"], "dipole_D": 0.0, "symmetry_number": 2}, "HfH4": {"spin": "singlet", "reacting_bonds": ["Hf–H 1.85 Å, order 0.96"], "charges_e": ["Hf +0.76"], "dipole_D": 0.01, "symmetry_number": 12}, "HF": {"spin": "singlet", "reacting_bonds": ["H–F 0.93 Å, order 0.97"], "dipole_D": 1.9, "symmetry_number": 1}}, "reaction_enthalpy_at_298_K_kJ_mol": {"ωB97M-V": 241.7, "PW6B95-D3(BJ)": 243.5, "PBE0-D3(BJ)": 236.9, "r²SCAN-D4": 254.8, "CCSD(T)": 244.1, "range": "17.9 kJ/mol, 7% of their mean size", "signs": "agree"}, "of_which_zero_point_kJ_mol": 6.2, "reaction_entropy_at_298_K_J_mol_K": 8.7, "ωB97M-V_reaction_free_energy_at_1_bar_kJ_mol": {"100 °C": 238.5, "200 °C": 237.9, "300 °C": 237.3, "400 °C": 236.9}, "paths": [{"whole_spin": "singlet", "tries": 64, "path": "The lowest found. A lower one may exist.", "stages": [{"no_barrier": "On the potential the free products can fall together into the reactants' complex with no barrier. ωB97X-D3(BJ) single points at 21 places on that approach, from +1 to -257 kJ/mol over those molecules in their lowest spins, show none over 4 kJ/mol, though one between two of them wouldn't show, and that functional and basis tend to bind more than ωB97M-V does."}]}], "rates": {"no_saddle": "The methods enter only by the reaction's free energy, so their agreement says nothing of the rate's error.", "°C": [100, 200, 300, 400], "log10_rate_constant_cm3_per_molecule_and_s": {"ωB97M-V": [-42.7, -35.5, -30.8, -27.5], "PW6B95-D3(BJ)": [-42.9, -35.7, -31.0, -27.7], "PBE0-D3(BJ)": [-42.0, -35.0, -30.4, -27.2], "r²SCAN-D4": [-44.5, -36.9, -32.0, -28.6], "CCSD(T)": [-43.0, -35.8, -31.0, -27.7], "range": [2.5, 1.9, 1.6, 1.4]}, "ωB97M-V_log10_chance_per_collision": [-33.9, -26.7, -22.1, -18.9], "ωB97M-V_limited_at_300_°C_by": "the products' parting, so this is only a ceiling, and the need to line up can make the real rate far lower"}, "run_times": ["search over shapes, conformers and spins, with the learned potential OrbMol-v2, 4 runs (2 to 5 atoms): 12 to 16 s each on 4 vCPUs (AMD EPYC, Intel Xeon).", "ωB97X-D3(BJ) relaxations and vibrations, and single points in four functionals, in PySCF, 4 runs (2 to 5 atoms): 8 to 121 s each on 4 vCPUs (AMD EPYC, Intel Xeon).", "search for a reaction's path, with the learned potential OrbMol-v2 (7 atoms): 106 s on 16 vCPUs (AMD EPYC).", "ωB97X-D3(BJ) single points along a path, in PySCF (7 atoms): 58 s on 4 vCPUs (Intel Xeon).", "CCSD(T) in a triple-zeta basis, and MP2 in that and a quadruple-zeta one, in PySCF, 4 runs (2 to 5 atoms): 4 to 110 s each on 4 vCPUs (AMD EPYC, Intel Xeon)."]}